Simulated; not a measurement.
{"title": "Diffusion of Ga through V₂AlC, as an interstitial", "series": ["Ga in conducting carbides, between the sites", "Guests in V₂AlC, between the sites"], "method": "Plane-wave PAW DFT in our DFT code, in a neutral periodic cell of the ideal crystal, of fixed size, at 0 K, with no zero-point energy or spin–orbit coupling. The learned potential PET-OMat-S 1.0 proposed starting structures, and gives none of the values. r²SCAN relaxed them with quicker settings: a 2×2×2 k-mesh, a smearing of 0.2 eV, coarser grids, larger cores for a host's late metals, and plane waves that fade out around 390 eV. r²SCAN's energies are single points at those structures, on a 6×6×5 mesh (interpolated from a coarser one) with that cutoff at 390 eV and a search for lower electronic and magnetic states, and are extrapolated from a smearing of 0.1 eV to none. PBEsol, RPBE and optB86b-vdW gave single points on the coarse mesh, with spin only where r²SCAN has moments and with those structures stretched to each one's own lattice, and take r²SCAN's correction for the mesh.", "search": "The potential found 17 forms and tried 74 paths between them. r²SCAN then made 22 relaxations, screened the saddles that could matter by single points, and made 15 climbing-image elastic bands, from bent starts. No saddle's vibrations were calculated. The search lets the guest push out a host atom that stays near, but adds no other defect to the ideal crystal. This is diffusion through the perfect lattice, while in a real film grain boundaries are often much faster.", "definitions": "The migration barrier is the highest saddle of the lowest path found on which the guest can travel without end, over the defect's lowest form. The highest saddle over the guest's own element is the solution energy plus the barrier. The guest comes from orthorhombic (α) Ga. The host's formation energy takes its carbon from diamond. A relaxation volume is by how much the defect would swell the crystal at a fixed shape (which the bulk modulus also assumes), and directions are on the conventional cell's three axes.", "known_errors": "Interstitials' barriers in compounds haven't been checked against measurements. In tests, a final mesh 1.6 times as dense moved 9 barriers by 0.01 eV on average (0.4% of their size, and 0.03 eV at most), and 21 vacancies' formation energies by 0.03 eV on average (1.4% of their size, and 0.13 eV at most). Cells of twice the size moved 14 barriers by 0.09 eV on average (3.0% of their size, and 0.39 eV at most), and 12 vacancies' formation energies by 0.07 eV on average (2.3% of their size, and 0.29 eV at most). VASP in our DFT code's place moved 7 barriers by 0.01 eV on average (0.3% of their size, and 0.02 eV at most), and 4 vacancies' formation energies by 0.01 eV on average (0.3% of their size, and 0.02 eV at most). The search can miss a lower path or form. Of 53 routes that a test searched again, twice as hard and with other potentials, 4 ended with a saddle or a resting form over 0.1 eV lower, and 2 with one that much higher, by up to 23% of the barrier. ", "host": {"name": "V₂AlC", "structure": "layered MAX phase", "space_group": "P6_3/mmc (194)", "r²SCAN lattice constants, Å": [2.886, 2.886, 13.119], "r²SCAN bulk modulus, GPa": 185, "supercell": "128 sites, at least 11.54 Å from their images", "formation energy, eV per atom": {"r²SCAN": -0.62, "PBEsol": -0.58, "RPBE": -0.56, "optB86b-vdW": -0.57}}, "values": {"migration barrier, eV": {"r²SCAN": 0.26, "PBEsol": 0.24, "RPBE": 0.17, "optB86b-vdW": 0.2}, "solution energy, eV": {"r²SCAN": 3.13, "PBEsol": 3.02, "RPBE": 3.07, "optB86b-vdW": 2.96}, "highest saddle over the guest's own element, eV": {"r²SCAN": 3.39, "PBEsol": 3.26, "RPBE": 3.24, "optB86b-vdW": 3.17}, "directions": "That barrier is for travel within the (0 0 1) plane or any equivalent.", "migration barrier in all three dimensions (an upper bound), eV": {"r²SCAN": 6.51, "PBEsol": 6.54, "RPBE": 6.05, "optB86b-vdW": 6.31}, "agreement": "r²SCAN, PBEsol, RPBE and optB86b-vdW put the migration barrier from 0.17 to 0.26 eV, a spread of 35% of r²SCAN's value."}, "rates": {"about": "Each is log₁₀ of a rate in s⁻¹, as ν exp(−E/kT) with that functional's energy. ν is 2.3 THz, the frequency in a sine-shaped well of the limiting hop's r²SCAN height, length and mass. That leaves out the entropy and the number of equivalent hops, which can add two or more decades, and an error of 0.1 eV is 0.75 decades at 400 °C. Where the barrier is under a few kT, this law doesn't hold.", "one interstitial's passages over the highest saddle": {"100 °C": {"r²SCAN": 8.9, "PBEsol": 9.1, "RPBE": 10.0, "optB86b-vdW": 9.6}, "400 °C": {"r²SCAN": 10.4, "PBEsol": 10.6, "RPBE": 11.1, "optB86b-vdW": 10.8}, "800 °C": {"r²SCAN": 11.2, "PBEsol": 11.2, "RPBE": 11.6, "optB86b-vdW": 11.4}}}, "the lowest form, in r²SCAN": {"form": "The guest lies off the sites, 1.66 Å from the nearest.", "guest's nearest atoms' distances, Å": {"Al": [2.23, 2.23, 2.23], "V": [2.68, 2.68, 2.68, 2.68, 2.68, 2.68]}, "guest's moment, μB": 0.0, "relaxation volume, Å³": 14.9, "atoms around the guest (x y z from it, Å)": "Al 1.93 1.11 0.00; Al -0.01 -2.23 0.00; Al -1.93 1.12 0.00; V 1.43 -0.83 2.10; V 1.43 -0.83 -2.10; V 0.00 1.65 -2.10; V 0.00 1.65 2.10; V -1.44 -0.83 2.10; V -1.44 -0.83 -2.10; C 0.00 0.00 -3.26; C 0.00 0.00 3.26; Al 2.94 -1.70 0.00; Al 0.00 3.40 0.00; Al -2.95 -1.70 0.00"}, "the highest saddle, in r²SCAN": {"on a hop in which": "the guest moves 1.67 Å and an atom of Al moves 1.4 Å", "guest's nearest atoms' distances, Å": {"Al": [2.23, 2.44, 2.55, 2.83], "V": [2.47, 2.47, 2.85, 2.85]}, "guest's moment, μB": 0.0, "relaxation volume, Å³": 15.4, "atoms around the guest (x y z from it, Å)": "Al 1.81 1.30 0.00; Al -1.10 -2.18 0.00; V -1.05 -0.36 -2.21; V -1.05 -0.36 2.21; Al -2.50 0.51 0.00; Al 1.94 -2.07 0.00; V 1.89 -0.33 2.10; V 1.89 -0.33 -2.10; V 0.45 2.17 -2.11; V 0.45 2.17 2.11; Al -1.05 3.02 0.00; C 0.45 -1.16 -3.27; C 0.45 -1.16 3.27"}, "path": {"about": "Energies here are r²SCAN's with the quicker settings, over form A, which is the lowest with the final ones. These hops can be repeated without end, and each round advances the guest by 2.5 Å along [1 -1 0] on average.", "forms": {"A": {"energy, eV": 0.0, "form": "The guest lies off the sites, 1.66 Å from the nearest."}, "B": {"energy, eV": 0.26, "form": "The guest is on a site of Al, 0.67 Å from its centre. An atom of Al lies off the sites, 2.23 Å from the guest."}}, "hops": [{"from": "A", "to": "B", "in which": "the guest moves 1.67 Å and an atom of Al moves 1.4 Å", "top, eV": 0.27}, {"from": "B", "to": "B", "in which": "the guest moves 0.43 Å", "top, eV": 0.26}, {"from": "B", "to": "A", "in which": "the guest moves 1.67 Å and an atom of Al moves 1.4 Å", "top, eV": 0.27}]}, "run_times": ["r²SCAN relaxation of the perfect supercell, in our DFT code (128 atoms): 65 s on 16 vCPUs (AMD EPYC).", "r²SCAN single points at the full cutoff, on the fine mesh with a search for lower electronic states, and on the coarse mesh, in our DFT code (128 atoms): 1,558 s on 16 vCPUs (AMD EPYC).", "single points in PBEsol, RPBE, optB86b-vdW, in our DFT code (128 atoms): 207 s on 8 vCPUs (AMD EPYC).", "relaxations of a reference crystal or molecule in each functional, in our DFT code, 10 runs (1 to 8 atoms): 4 to 217 s each on 8 vCPUs (AMD EPYC, Intel Xeon).", "a search for forms and paths with the learned potential PET-OMat-S 1.0, which only proposes structures (129 atoms): 1,514 s on 8 vCPUs (AMD EPYC).", "a stretch of the search for the lowest path, which is many r²SCAN relaxations and elastic bands, in our DFT code (129 atoms): 501 s on one H100.", "r²SCAN single points at the full cutoff, on the fine mesh with a search for lower electronic states, and on the coarse mesh, in our DFT code, 4 runs (129 atoms): 37 to 57 s each on one H100.", "single points in PBEsol, RPBE, optB86b-vdW, in our DFT code (129 atoms): 39 s on one H100."]}